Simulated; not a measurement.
{"formula": "Fr2CaSnCl6", "space_group": "Fm-3m", "property": "Bader charges", "method": {"name": "r²SCAN+rVV10, with Bader's analysis of the density", "program": "our DFT code", "known_error": "In our tests on over 100 crystals, our DFT code's and VASP's mean charges of an element differed by 0.01 e in the median, and by about 0.3 e at most, in perchlorates, where our DFT code's match a calculation with all the electrons."}, "notes": ["A Bader charge is not an oxidation state: in a salt it's usually smaller, and in an alloy it also counts how the atoms share the space.", "Our own script averages the atoms' charges, and gives any maximum of the density on a bond between two like atoms of a non-metal or metalloid to those atoms.", "The values leave out spin–orbit coupling.", "The remaining notes are on the crystal's structure and ground state.", "Nearly all the compounds of Fr from which the hull is built are copies of like elements' compounds, so a missing competing phase is likelier than usual.", "The gap of a halide in r²SCAN+rVV10 is typically 25 to 35% too narrow, by our tests.", "With spin–orbit coupling a gap in r²SCAN+rVV10 is usually too narrow, so it needn't be nearer the real one than the gap without."], "values": {"mean_charges_e": {"Fr": 0.89, "Ca": 1.58, "Sn": 1.37, "Cl": -0.79}, "mean_basin_volumes_Å3": {"Fr": 44.5, "Ca": 12.7, "Sn": 20.9, "Cl": 34.3}}, "structure": {"cell": {"a": 10.956}, "sites": [["Fr", "8c", 0.25, 0.25, 0.25], ["Ca", "4a", 0, 0, 0], ["Sn", "4b", 0.5, 0.5, 0.5], ["Cl", "24e", 0.2455, 0, 0]], "relaxed_in": "r²SCAN+rVV10", "starting_structure": "a guess, made by putting other elements into another crystal's structure, with its cell estimated from like compounds, by learned potentials and a fit to DFT's volumes"}, "ground_state": {"method": "r²SCAN+rVV10", "program": "our DFT code", "energy_above_hull_meV_per_atom": 21, "magnetic_order": "none"}, "run_times": {"this_property": ["Our DFT code, r²SCAN+rVV10 single point with Bader charges (10 atoms, 5×5×5 k-mesh): 37 s on 4 vCPUs (Intel Xeon)."]}}